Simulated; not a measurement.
{"material": "R-3m AgInO₂(01-12) on P4₂/mnm GeO₂(100)", "family": "junctions of semiconductors and insulators", "design": {"substrate": "GeO2", "film": "AgInO2", "fit": 1}, "method": "One abrupt interface between two stoichiometric slabs in vacuum, at 0 K, with the film strained to the substrate. Indices are on the axes of each space group's standard setting. Each crystal was relaxed beforehand in r²SCAN+rVV10 in VASP. The learned potential PET-MAD ranked its faces and endings, and with D3 chose the arrangement, and but for magnetic metals and some other magnets set the film's thinning and inner displacements and each slab's far face, which DFT holds as they are. r²SCAN+rVV10 in our DFT code (PAW, 480 eV, dipole correction) relaxed up to 6 Å on each side of the interface, and the same atoms of each slab alone, for up to three pairs of endings. The values are those of the pair with the highest work of separation less the cost of its two cuts, which is the potential's less what the bare slabs gain in DFT. Band edges are those of the unstrained bulk crystals in HSE06, plus any spin–orbit shift from r²SCAN in VASP, lined up by the atoms' potentials in each slab's middle, and followed to the interface along any field there.", "check_against_measurements": {"summary": "The valence offsets were compared with published measurements on 103 pairs, whatever face was measured, and the conduction offsets on 40, many of them derived from measured gaps. They were 0.91 and 0.93 eV off (root mean square). Half of the valence offsets were within 0.38 eV, but 19 missed by over 1 eV, and the worst by 3.9 eV. Sorted afterwards, those with a face that is said to be made neutral by a partly filled plane, or with a warning of a field, did no better than predicting no change, and those with a gap of over 6 eV were about 1.2 eV off. The work and the dipole are unchecked. About a fifth of the library was added after this comparison: most of its magnets, ordered alloys and semimetals, every crystal of over 24 atoms, and those with Pr, Nd or a noble gas.", "properties": {"valence offset": {"bar": "missed, with a mean error in a change of 0.92 eV, against a bar of 0.35 and 1.76 for predicting no change", "least_change_taken_as_resolved": "0.95 eV"}, "conduction offset": {"bar": "missed, with a mean error in a change of 0.70 eV, against a bar of 0.35 and 1.42 for predicting no change", "least_change_taken_as_resolved": "0.95 eV"}}}, "known_limit": "Our DFT code often warns that a k-mesh, which is shifted off Γ, lacks the crystal's symmetry. For 107 bulk crystals with that warning, the HSE06 gaps were within 0.1 eV of VASP's. Its effect on the slabs is untested.", "warnings": ["Nothing tests how far the two crystals would react in time, or whether this interface could be grown. Other faces, endings or oxygen contents can give very different values."], "substrate": {"formula": "GeO2", "space_group": "P4_2/mnm", "lattice_lengths_A": [4.4, 4.4, 2.875], "face": "(100)", "cells_in_the_ending": 1, "outer_planes_before_relaxing": "O, Ge at 0.9 Å, O at 1.7 Å, O at 2.2 Å", "on_the_relaxed_bare_face": "each element's outermost atom lies at a depth of 0.0 Å for O and 1.0 Å for Ge", "hse06_gap_eV": 3.75, "r2scan_rvv10_gap_without_spin_orbit_coupling_eV": 2.51, "spin_orbit_coupling_included": true, "bare_ionisation_energy_eV": 9.59, "bare_electron_affinity_eV": 5.84}, "film": {"formula": "AgInO2", "space_group": "R-3m", "lattice_lengths_A": [3.275, 3.275, 18.912], "face": "(01-12)", "cells_in_the_ending": 1, "outer_planes_before_relaxing": "O, AgIn at 0.6 Å, O at 1.2 Å, O at 2.7 Å", "on_the_relaxed_bare_face": "each element's outermost atom lies at a depth of 0.0 Å for O, 0.7 Å for In and 0.7 Å for Ag", "note": "The lattice lengths are the unstrained crystal's, and the bare levels the strained film's.", "hse06_gap_eV": 1.62, "r2scan_rvv10_gap_without_spin_orbit_coupling_eV": 0.7, "spin_orbit_coupling_included": true, "bare_ionisation_energy_eV": 6.36, "bare_electron_affinity_eV": 4.75}, "fit": "3 cells of AgInO₂(01-12) on 5 of GeO₂(100), with [20-2-1] along [012], in 63.2 Å² and 228 atoms; the film is strained by −0.2% and −2.0% in the plane and +1.2% along its normal", "values": {"valence_offset_eV": 1.66, "conduction_offset_eV": -0.47, "work_of_separation_J_per_m2": 0.81, "shortest_distance_across_A": 1.84, "interface_dipole_eV": -1.56, "alignment": "straddling (type I), with the lower conduction edge in AgInO₂ and the higher valence edge in AgInO₂"}, "standard_errors": {}, "definitions": {"valence_offset_eV": "The film's valence edge less the substrate's.", "conduction_offset_eV": "The film's conduction edge less the substrate's.", "work_of_separation_J_per_m2": "The energy to part the interface into two relaxed slabs, with the film still strained.", "shortest_distance_across_A": "The shortest distance between an atom of the substrate and one of the film.", "interface_dipole_eV": "How far joining raises the film's levels against the substrate's, from where a common vacuum level puts them."}, "search": ["the learned potential PET-MAD, with D3's dispersion, relaxed 32 placings, and has a work of separation of 0.75 J/m² for this one", "GeO₂ ends, before relaxing and in one cell of its face, in O, Ge at 0.9 Å, O at 1.7 Å, O at 2.2 Å", "AgInO₂ ends, before relaxing and in one cell of its face, in O, AgIn at 0.6 Å, O at 1.2 Å, O at 2.7 Å"], "other_endings": [], "bonding": "shortest distance across 1.84 Å (O–Ge, the film's atom first); contacts within 1.17 times their covalent radii and 0.7 Å of both atoms' shortest: O–Ge 3.2 per nm² at 1.84–1.88 Å, In–O 3.2 per nm² at 2.19–2.24 Å, Ag–O 1.6 per nm² at 2.36 Å", "structure": {"cell_A": [[-5.751, 4.4, 0.0], [-2.875, -8.799, 0.0], [0.0, 0.0, 56.0]], "symbols": "O Ge O O Ge O O Ge O O Ge O O Ge O O Ge O O Ge O O Ge O O Ge O O Ge O O Ge O O Ge O O Ge O O Ge O O Ge O O Ge O O Ge O O Ge O O Ge O O Ge O O Ge O O Ge O O Ge O O Ge O O Ge O O Ge O O Ge O O Ge O O Ge O O Ge O O Ge O O Ge O O Ge O O Ge O O Ge O O Ge O O Ge O O Ge O O Ge O O Ge O O Ag In O O Ag In O O Ag In O O Ag In O O Ag In O O Ag In O O Ag In O O Ag In O O Ag In O O Ag In O O Ag In O O Ag In O O Ag In O O Ag In O O Ag In O O Ag In O O Ag In O O Ag In O O Ag In O O Ag In O O Ag In O O Ag In O O Ag In O O Ag In O O Ag In O O Ag In O O Ag In O", "substrate_atoms": 120, "positions_from_the_learned_potential_A": [[-5.75, -2.8, 7.05], [-4.31, -2.27, 8.02], [-5.75, -1.2, 8.79], [-4.31, -3.48, 9.4], [-5.75, -4.4, 10.22], [-4.31, -0.85, 11.06], [-5.75, -3.05, 11.57], [-4.31, -2.2, 12.42], [-5.75, -1.34, 13.28], [-4.31, -3.54, 13.76], [-5.75, -4.4, 14.62], [-4.31, -0.86, 15.48], [-5.75, -3.06, 15.96], [-4.31, -2.2, 16.82], [-5.75, -1.34, 17.68], [-4.31, -3.54, 18.16], [-5.75, -4.4, 19.02], [-4.32, -0.86, 19.87], [-5.76, -3.09, 20.4], [-4.31, -2.22, 21.17], [-5.76, -1.35, 22.05], [-4.27, -3.39, 22.66], [-5.73, -4.28, 23.61], [-4.35, -0.56, 24.31], [-5.75, 1.6, 7.05], [-4.31, 2.12, 8.02], [-5.75, 3.2, 8.79], [-4.31, 0.92, 9.4], [-5.75, 0.0, 10.22], [-7.19, -5.25, 11.06], [-5.75, 1.34, 11.57], [-4.31, 2.2, 12.42], [-5.75, 3.06, 13.28], [-4.31, 0.86, 13.76], [-5.75, -0.0, 14.62], [-7.19, -5.26, 15.48], [-5.75, 1.34, 15.96], [-4.31, 2.2, 16.82], [-5.75, 3.06, 17.68], [-4.31, 0.86, 18.16], [-5.75, -0.0, 19.02], [-7.18, -5.23, 19.88], [-5.72, 1.38, 20.35], [-4.29, 2.29, 21.26], [-5.77, 3.15, 22.07], [-4.32, 0.98, 22.56], [-5.73, -0.01, 23.26], [-7.08, -5.42, 24.25], [-2.88, -2.8, 7.05], [-1.44, -2.27, 8.02], [-2.88, -1.2, 8.79], [-1.44, -3.48, 9.4], [-2.88, -4.4, 10.22], [-1.44, -0.85, 11.06], [-2.88, -3.05, 11.57], [-1.44, -2.2, 12.42], [-2.88, -1.34, 13.28], [-1.44, -3.54, 13.76], [-2.88, -4.4, 14.62], [-1.44, -0.86, 15.48], [-2.88, -3.06, 15.96], [-1.44, -2.2, 16.82], [-2.88, -1.34, 17.68], [-1.44, -3.54, 18.16], [-2.88, -4.4, 19.02], [-1.44, -0.85, 19.86], [-2.87, -3.06, 20.35], [-1.4, -2.17, 21.16], [-2.89, -1.29, 21.96], [-1.43, -3.44, 22.5], [-2.82, -4.43, 23.31], [-1.56, -1.09, 24.26], [-2.88, 1.6, 7.05], [-4.31, -6.67, 8.02], [-5.75, -5.6, 8.79], [-1.44, 0.92, 9.4], [-2.88, 0.0, 10.22], [-4.31, -5.25, 11.06], [-2.88, 1.34, 11.57], [-4.31, -6.6, 12.42], [-5.75, -5.74, 13.28], [-1.44, 0.86, 13.76], [-2.88, -0.0, 14.62], [-4.31, -5.26, 15.48], [-2.88, 1.34, 15.96], [-4.31, -6.6, 16.82], [-5.75, -5.74, 17.68], [-1.44, 0.86, 18.16], [-2.88, -0.0, 19.02], [-4.3, -5.26, 19.89], [-2.87, 1.34, 20.41], [-4.35, -6.59, 21.27], [-5.69, -5.64, 22.1], [-1.48, 0.93, 22.84], [-2.89, -0.16, 23.35], [-4.1, -4.93, 24.47], [-2.88, -7.2, 7.05], [-7.19, -2.27, 8.02], [-2.88, -5.6, 8.79], [-7.19, -3.48, 9.4], [-2.88, -8.8, 10.22], [-7.19, -0.85, 11.06], [-2.88, -7.45, 11.57], [-7.19, -2.2, 12.42], [-2.88, -5.74, 13.28], [-7.19, -3.54, 13.76], [0.0, 0.0, 14.62], [-7.19, -0.86, 15.48], [-2.88, -7.46, 15.96], [-7.19, -2.2, 16.82], [-2.88, -5.74, 17.68], [-7.19, -3.54, 18.16], [0.0, 0.0, 19.02], [-7.19, -0.87, 19.9], [-2.91, -7.49, 20.44], [-7.2, -2.26, 21.25], [-2.87, -5.75, 22.09], [-7.2, -3.46, 22.73], [-5.76, 4.29, 23.63], [-7.12, -0.42, 24.36], [-2.39, -3.49, 48.95], [-7.29, -0.85, 48.22], [-4.33, -3.23, 48.27], [-3.53, -1.24, 47.77], [-4.17, -3.54, 46.15], [-3.32, -5.31, 45.51], [-3.33, -1.64, 45.6], [-5.34, -1.24, 44.95], [-3.07, -2.14, 43.47], [-2.21, -3.91, 42.85], [-5.09, -1.71, 42.85], [-4.23, 0.18, 42.23], [-4.86, -2.15, 40.72], [-4.01, -3.92, 40.1], [-4.01, -0.25, 40.1], [-3.15, -5.69, 39.48], [-3.78, -0.69, 37.97], [-2.93, -2.46, 37.35], [-2.93, -6.13, 37.35], [-2.07, -4.23, 36.73], [-5.58, -0.7, 35.22], [-4.72, -2.47, 34.6], [-1.84, -4.67, 34.6], [-3.86, -4.24, 33.98], [-7.37, -0.7, 32.47], [-3.64, -1.01, 31.85], [-3.64, -4.67, 31.85], [-2.78, -2.78, 31.23], [-3.37, -5.16, 29.76], [-5.42, -1.1, 29.09], [-2.53, -3.26, 29.08], [-4.59, -2.92, 28.53], [-2.17, -3.84, 27.01], [-6.98, -1.42, 26.46], [-4.19, -3.47, 26.38], [-3.5, -1.51, 26.47], [-5.26, -4.96, 48.95], [-4.41, -6.72, 48.22], [-7.2, -4.7, 48.27], [-6.4, -2.71, 47.77], [-7.04, -5.0, 46.15], [-3.32, 2.02, 45.51], [-6.2, -3.1, 45.6], [-2.46, -7.11, 44.95], [-5.95, -3.61, 43.47], [-5.09, -5.38, 42.85], [-7.96, -3.18, 42.85], [-7.11, -1.28, 42.23], [-7.74, -3.62, 40.72], [-6.88, -5.39, 40.1], [-6.88, -1.72, 40.1], [-3.15, 1.64, 39.48], [-6.66, -2.16, 37.97], [-5.8, -3.93, 37.35], [-2.93, 1.21, 37.35], [-4.94, -5.7, 36.73], [-2.7, -6.56, 35.22], [-7.6, -3.93, 34.6], [-4.72, -6.13, 34.6], [-6.74, -5.7, 33.98], [-4.5, -6.57, 32.47], [-6.51, -2.47, 31.85], [-3.64, 2.66, 31.85], [-5.66, -4.24, 31.23], [-3.42, 2.18, 29.75], [-2.51, -6.91, 29.06], [-5.42, -4.75, 29.15], [-7.43, -4.29, 28.42], [-5.2, -5.26, 27.1], [-4.15, -6.86, 26.33], [-7.1, -4.75, 26.32], [-5.9, -3.23, 25.19], [-5.26, 2.37, 48.95], [-4.41, 0.61, 48.22], [-1.45, -1.77, 48.27], [-0.65, 0.23, 47.77], [-1.29, -2.07, 46.15], [-6.19, 0.56, 45.51], [-0.45, -0.17, 45.6], [-2.46, 0.23, 44.95], [-5.95, 3.72, 43.47], [-5.09, 1.95, 42.85], [-2.21, -0.25, 42.85], [-4.23, -7.15, 42.23], [-1.99, -0.68, 40.72], [-1.13, -2.45, 40.1], [-4.01, -7.59, 40.1], [-6.03, 0.18, 39.48], [-3.78, -8.02, 37.97], [-5.8, 3.41, 37.35], [-5.8, -0.26, 37.35], [-4.94, 1.63, 36.73], [-2.7, 0.77, 35.22], [-1.84, -1.0, 34.6], [-4.72, 1.2, 34.6], [-0.99, -2.77, 33.98], [-4.5, 0.76, 32.47], [-0.76, 0.46, 31.85], [-6.51, 1.19, 31.85], [-5.66, 3.09, 31.23], [-6.25, 0.72, 29.74], [-2.55, 0.4, 29.12], [-5.41, 2.62, 29.09], [-1.63, -1.36, 28.53], [-5.27, 2.25, 26.88], [-4.4, 0.33, 26.68], [-1.51, -1.82, 26.35], [-2.93, -8.16, 25.33]], "relaxed_positions_A": [[-5.75, -2.8, 7.05], [-4.31, -2.27, 8.02], [-5.75, -1.2, 8.79], [-4.31, -3.48, 9.4], [-5.75, -4.4, 10.22], [-4.31, -0.85, 11.06], [-5.75, -3.05, 11.57], [-4.31, -2.2, 12.42], [-5.75, -1.34, 13.28], [-4.31, -3.54, 13.76], [-5.75, -4.4, 14.62], [-4.31, -0.86, 15.48], [-5.75, -3.06, 15.96], [-4.31, -2.2, 16.82], [-5.75, -1.34, 17.68], [-4.31, -3.54, 18.16], [-5.75, -4.4, 19.02], [-4.32, -0.87, 19.85], [-5.76, -3.09, 20.38], [-4.31, -2.22, 21.17], [-5.76, -1.34, 22.01], [-4.27, -3.4, 22.63], [-5.73, -4.28, 23.61], [-4.36, -0.6, 24.27], [-5.75, 1.6, 7.05], [-4.31, 2.12, 8.02], [-5.75, 3.2, 8.79], [-4.31, 0.92, 9.4], [-5.75, 0.0, 10.22], [-7.19, -5.25, 11.06], [-5.75, 1.34, 11.57], [-4.31, 2.2, 12.42], [-5.75, 3.06, 13.28], [-4.31, 0.86, 13.76], [-5.75, 0.0, 14.62], [-7.19, -5.26, 15.48], [-5.75, 1.34, 15.96], [-4.31, 2.2, 16.82], [-5.75, 3.06, 17.68], [-4.31, 0.86, 18.16], [-5.75, 0.0, 19.02], [-7.18, -5.24, 19.87], [-5.72, 1.37, 20.34], [-4.29, 2.29, 21.27], [-5.76, 3.16, 22.05], [-4.32, 0.98, 22.56], [-5.73, -0.02, 23.26], [-7.08, -5.42, 24.23], [-2.88, -2.8, 7.05], [-1.44, -2.27, 8.02], [-2.88, -1.2, 8.79], [-1.44, -3.48, 9.4], [-2.88, -4.4, 10.22], [-1.44, -0.85, 11.06], [-2.88, -3.05, 11.57], [-1.44, -2.2, 12.42], [-2.88, -1.34, 13.28], [-1.44, -3.54, 13.76], [-2.88, -4.4, 14.62], [-1.44, -0.86, 15.48], [-2.88, -3.06, 15.96], [-1.44, -2.2, 16.82], [-2.88, -1.34, 17.68], [-1.44, -3.54, 18.16], [-2.88, -4.4, 19.02], [-1.44, -0.86, 19.84], [-2.86, -3.06, 20.35], [-1.39, -2.17, 21.16], [-2.88, -1.29, 21.94], [-1.44, -3.44, 22.5], [-2.83, -4.44, 23.31], [-1.56, -1.08, 24.25], [-2.88, 1.6, 7.05], [-4.31, -6.67, 8.02], [-5.75, -5.6, 8.79], [-1.44, 0.92, 9.4], [-2.88, 0.0, 10.22], [-4.31, -5.25, 11.06], [-2.88, 1.34, 11.57], [-4.31, -6.6, 12.42], [-5.75, -5.74, 13.28], [-1.44, 0.86, 13.76], [-2.88, 0.0, 14.62], [-4.31, -5.26, 15.48], [-2.88, 1.34, 15.96], [-4.31, -6.6, 16.82], [-5.75, -5.74, 17.68], [-1.44, 0.86, 18.16], [-2.88, 0.0, 19.02], [-4.31, -5.26, 19.87], [-2.87, 1.34, 20.4], [-4.35, -6.6, 21.27], [-5.7, -5.65, 22.09], [-1.48, 0.93, 22.8], [-2.88, -0.16, 23.34], [-4.12, -4.96, 24.43], [-2.88, -7.2, 7.05], [-7.19, -2.27, 8.02], [-2.88, -5.6, 8.79], [-7.19, -3.48, 9.4], [-2.88, -8.8, 10.22], [-7.19, -0.85, 11.06], [-2.88, -7.45, 11.57], [-7.19, -2.2, 12.42], [-2.88, -5.74, 13.28], [-7.19, -3.54, 13.76], [0.0, 0.0, 14.62], [-7.19, -0.86, 15.48], [-2.88, -7.46, 15.96], [-7.19, -2.2, 16.82], [-2.88, -5.74, 17.68], [-7.19, -3.54, 18.16], [0.0, 0.0, 19.02], [-7.19, -0.88, 19.88], [-2.91, -7.49, 20.42], [-7.2, -2.27, 21.24], [-2.87, -5.75, 22.07], [-7.2, -3.46, 22.71], [-5.76, 4.3, 23.62], [-7.13, -0.45, 24.34], [-2.38, -3.52, 48.95], [-7.28, -0.88, 48.22], [-4.32, -3.26, 48.27], [-3.52, -1.27, 47.77], [-4.16, -3.56, 46.15], [-3.31, -5.34, 45.52], [-3.32, -1.66, 45.6], [-5.33, -1.27, 44.95], [-3.06, -2.17, 43.47], [-2.21, -3.94, 42.85], [-5.08, -1.74, 42.85], [-4.22, 0.16, 42.23], [-4.86, -2.17, 40.72], [-4.0, -3.95, 40.1], [-4.0, -0.28, 40.1], [-3.14, -5.72, 39.48], [-3.78, -0.72, 37.97], [-2.92, -2.49, 37.35], [-2.92, -6.15, 37.35], [-2.06, -4.26, 36.73], [-5.57, -0.72, 35.22], [-4.71, -2.49, 34.6], [-1.84, -4.69, 34.6], [-3.85, -4.26, 33.98], [-7.36, -0.73, 32.47], [-3.63, -1.03, 31.85], [-3.63, -4.7, 31.85], [-2.77, -2.8, 31.23], [-3.37, -5.17, 29.74], [-5.43, -1.11, 29.09], [-2.53, -3.27, 29.09], [-4.6, -2.92, 28.52], [-2.2, -3.82, 26.98], [-6.98, -1.41, 26.5], [-4.21, -3.43, 26.39], [-3.52, -1.48, 26.43], [-5.26, -4.99, 48.95], [-4.41, -6.74, 48.22], [-7.2, -4.73, 48.27], [-6.4, -2.73, 47.77], [-7.04, -5.03, 46.15], [-3.31, 2.0, 45.52], [-6.19, -3.13, 45.6], [-2.46, -7.13, 44.95], [-5.94, -3.63, 43.47], [-5.08, -5.41, 42.85], [-7.96, -3.21, 42.85], [-7.1, -1.31, 42.23], [-7.73, -3.64, 40.72], [-6.88, -5.41, 40.1], [-6.88, -1.75, 40.1], [-3.14, 1.62, 39.48], [-6.65, -2.18, 37.97], [-5.79, -3.95, 37.35], [-2.92, 1.18, 37.35], [-4.94, -5.72, 36.73], [-2.69, -6.59, 35.22], [-7.59, -3.96, 34.6], [-4.71, -6.16, 34.6], [-6.73, -5.73, 33.98], [-4.49, -6.59, 32.47], [-6.51, -2.5, 31.85], [-3.63, 2.63, 31.85], [-5.65, -4.27, 31.23], [-3.42, 2.18, 29.73], [-2.52, -6.91, 29.04], [-5.42, -4.75, 29.14], [-7.44, -4.29, 28.4], [-5.2, -5.25, 27.08], [-4.16, -6.86, 26.3], [-7.12, -4.75, 26.31], [-5.91, -3.22, 25.16], [-5.26, 2.35, 48.95], [-4.41, 0.59, 48.22], [-1.45, -1.79, 48.27], [-0.65, 0.2, 47.77], [-1.29, -2.09, 46.15], [-6.19, 0.53, 45.52], [-0.44, -0.2, 45.6], [-2.46, 0.2, 44.95], [-5.94, 3.7, 43.47], [-5.08, 1.93, 42.85], [-2.21, -0.27, 42.85], [-4.22, -7.18, 42.23], [-1.98, -0.71, 40.72], [-1.13, -2.48, 40.1], [-4.0, -7.61, 40.1], [-6.02, 0.15, 39.48], [-3.78, -8.05, 37.97], [-5.79, 3.38, 37.35], [-5.79, -0.29, 37.35], [-4.94, 1.61, 36.73], [-2.69, 0.74, 35.22], [-1.84, -1.03, 34.6], [-4.71, 1.17, 34.6], [-0.98, -2.8, 33.98], [-4.49, 0.74, 32.47], [-0.76, 0.43, 31.85], [-6.51, 1.17, 31.85], [-5.65, 3.06, 31.23], [-6.25, 0.71, 29.72], [-2.54, 0.4, 29.12], [-5.42, 2.62, 29.09], [-1.65, -1.36, 28.53], [-5.29, 2.27, 26.86], [-4.43, 0.35, 26.66], [-1.53, -1.8, 26.37], [-2.92, -8.13, 25.29]], "largest_force_eV_per_A": 0.173}, "run_times": ["structure search with the learned potential PET-MAD and D3 (228 atoms): 937 s on 16 vCPUs (AMD EPYC).", "r²SCAN+rVV10 potentials and edges of a bulk crystal in our DFT code, 2 runs (4 to 6 atoms): 4 to 7 s each on 16 vCPUs (AMD EPYC, Intel Xeon).", "HSE06 band edges of a bulk crystal in our DFT code, 2 runs (4 to 6 atoms): 5 to 6 s each on 16 vCPUs (AMD EPYC).", "r²SCAN+rVV10 relaxation of a slab in our DFT code, 3 runs (108 to 228 atoms): 68 to 1,023 s each on 16 vCPUs (AMD EPYC, Intel Xeon).", "r²SCAN+rVV10 single point of a slab in our DFT code (228 atoms): 248 s on 60 vCPUs (Intel Xeon).", "r²SCAN+rVV10 single point of a slab in our DFT code, 2 runs (108 to 120 atoms): 86 to 88 s each on 16 vCPUs (AMD EPYC)."]}